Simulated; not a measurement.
{"series": "Adsorption of SiHCl3 on rutile SnO₂(110)", "what_changes": "how the surface is ended", "about": "These values are gathered from the members' own records, and the series may have further members that aren't given here. A pair of members is compared in the methods that have both. The methods disagree on it if two put it in opposite orders, each by more than any stated margin, and it's otherwise too close to tell if one is within that margin. Signs are counted likewise. A percentage is null where the mean size is within the margin. Agreement between methods doesn't show that they're right.", "quantities": [{"quantity": "adsorption energy, in eV", "methods_and_checks": ["Plane-wave PAW DFT, with one adsorbate in a periodic slab's cell. A learned potential proposed the poses, r²SCAN+rVV10 relaxed the best, and the other functionals took its lowest structure, which they relaxed again on metals and left as it was elsewhere, so another form may be lower in them. Each value is for the lowest structure found in which the adsorbate stays whole, counted from the clean slab and the free adsorbate, and is negative for binding. A member that reacted in every start, or in effect in its lowest structure, is missing. Reactions weren't searched for and no barrier was calculated, so a member with no remark on a lower product may be only metastable too. Members can also differ in their cell, as each one's coverage shows, and unlike surfaces in their slab's thickness and in how fully they're ended."], "members": [{"member": "bare rutile SnO₂(110)", "note": "0.8 per nm²; Cl partly bonded to the surface's Sn at 2.84 Å; the search also met a lower product of a reaction, at -3.36 eV in r²SCAN+rVV10; that product may have a partly filled band, so its energy may depend more than usual on the coverage; its class is unchecked against measurements; its own record has a doubt", "r²SCAN+rVV10": -1.11, "rev-vdW-DF2": -0.87, "RPBE-D3": -0.71, "HSE06-D3": -1.2, "ωB97M-V": -1.21}, {"member": "fluorinated rutile SnO₂(110), with 4.7 terminal F and 4.7 bridging F per nm²", "note": "0.8 per nm²; no bond to the surface; the search also met a lower product of a reaction, at -1.00 eV in r²SCAN+rVV10; that product may have a partly filled band, so its energy may depend more than usual on the coverage; its class is unchecked against measurements; its own record has a doubt", "r²SCAN+rVV10": -0.43, "rev-vdW-DF2": -0.34, "RPBE-D3": -0.33, "HSE06-D3": -0.5, "ωB97M-V": -0.43}, {"member": "hydroxylated rutile SnO₂(110), with 4.7 terminal OH and 4.7 bridging OH per nm²", "note": "0.8 per nm²; no bond to the surface; its class is unchecked against measurements", "r²SCAN+rVV10": -0.48, "rev-vdW-DF2": -0.38, "RPBE-D3": -0.42, "HSE06-D3": -0.58, "ωB97M-V": -0.52}], "agreement": {"margin": 0.05, "all methods": {"on_each_member's_sign": {"agree": 3, "disagree": 0}, "on_each_pair's_order": {"agree": 2, "disagree": 0, "too_close_to_tell": 1}}, "rev-vdW-DF2 against r²SCAN+rVV10": {"on_each_member's_sign": {"agree": 3, "disagree": 0}, "on_each_pair's_order": {"agree": 2, "disagree": 0, "too_close_to_tell": 1}, "mean_difference": 0.143, "mean_absolute_difference_as_percent_of_the_mean_size": 21.3, "mean_absolute_difference_in_changes_between_members_as_percent_of_their_mean_size": 22.1}, "RPBE-D3 against r²SCAN+rVV10": {"on_each_member's_sign": {"agree": 3, "disagree": 0}, "on_each_pair's_order": {"agree": 2, "disagree": 0, "too_close_to_tell": 1}, "mean_difference": 0.187, "mean_absolute_difference_as_percent_of_the_mean_size": 27.7, "mean_absolute_difference_in_changes_between_members_as_percent_of_their_mean_size": 50.0}, "HSE06-D3 against r²SCAN+rVV10": {"on_each_member's_sign": {"agree": 3, "disagree": 0}, "on_each_pair's_order": {"agree": 2, "disagree": 0, "too_close_to_tell": 1}, "mean_difference": -0.0867, "mean_absolute_difference_as_percent_of_the_mean_size": 12.9, "mean_absolute_difference_in_changes_between_members_as_percent_of_their_mean_size": 4.4}, "ωB97M-V against r²SCAN+rVV10": {"on_each_member's_sign": {"agree": 3, "disagree": 0}, "on_each_pair's_order": {"agree": 2, "disagree": 0, "too_close_to_tell": 1}, "mean_difference": -0.0467, "mean_absolute_difference_as_percent_of_the_mean_size": 6.9, "mean_absolute_difference_in_changes_between_members_as_percent_of_their_mean_size": 14.7}}}]}